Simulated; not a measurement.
{"series": "Thermal ALD from MoCl4 and H2O", "what_changes": "the film or its face", "about": "These values are gathered from the members' own records, and the series may have further members that aren't given here. A pair of members is compared in the methods that have both. The methods disagree on it if two put it in opposite orders, each by more than any stated margin, and it's otherwise too close to tell if one is within that margin. Signs are counted likewise. A percentage is null where the mean size is within the margin. Agreement between methods doesn't show that they're right.", "quantities": [{"quantity": "the width of the film's window of self-limited growth up to 400 °C, in K (25 for each temperature in it)", "methods_and_checks": ["Our own mean-field simulations of thermal ALD on one face of the film, every 25 °C from 50 to 650 °C, with rate constants from plane-wave DFT: rev-vdW-DF2's structures and vibrations, and each functional's single points. Doses are 10 Pa of the precursor for 2 s and 100 Pa of each co-reactant for 10 s. optB88-vdW is close kin to rev-vdW-DF2, and RPBE has no dispersion, which can give a molecule a false barrier to landing. The model has only the film's own surface and buries free carbon only where a quantity says so, so it can miss the decomposition that ends a real window. It assumes that by-products never return, so that an uphill cycle can run, that a dose of Si or B limits itself, and that just one layer of a compound film can react in a cycle, and mixes freely. It also assumes that H and a co-reactant's own species don't crowd the precursor's, though in DFT's layers they do. Many windows rest on that, so a note gives rev-vdW-DF2's value with shared crowding where it differs. Each cycle has its own list of steps, whose choice can change a carbon-bearing precursor's growth hundreds of times, and decide whether there is any. A full layer can jam, since a step's products need their whole size in it, which can give a false lack of growth. Growth can be very sensitive to those sizes: making one residue 7% smaller cut one cycle's a hundredfold, and giving fragments that differ only in H their own sizes, in place of one, moved some onsets by over 200 K, in several functionals alike. Growth counts as the film's where it's near its composition, the precursor doesn't go on depositing with its residues, and no one foreign solid stays favoured, with over one atom a nm² of its foreign elements on the face, through all the doses (in unlimited growth, the precursor's) of the last cycle, or of most of the last ones where they swing. One usually is after some dose, so a real film may be impure. Growth doesn't count as self-limited where a longer dose of the precursor, or of a co-reactant with Al or Zn, was found to raise the deposit steeply, to several layers. All four functionals put every checked deposition from a halide, a carbonyl or RuO4 too far uphill, by about half of its enthalpy's mean size, so a lack of growth, or etching, may be false even where they agree. This model missed our pass mark against published processes (70% of each outcome right, and temperatures within 50 K, better than guessing their median and 75% in order). So did an earlier version, whose cases guided its changes. It ran at its own doses, on flat faces, and is fitted to no case, but wasn't built blind to any. Growth counted, self-limited or not, at any temperature that the paper tried, unless one foreign solid stayed favoured. The figures are rev-vdW-DF2's. Its new cases are too few for a pass. Of 6 processes that grew the metal, it grew it in 3, but all of those are just old cases with one more dose. In 6 that grew an oxide or a nitride, it grew no metal, but nothing else either. For 7 precursors, its temperatures of decomposition were a mean 219 K from the published ones (42% of the absolute temperature; +162 K with its sign), or 120 K (23%; +40 K) if their carbon can become graphite, against 85 K for guessing their median. Many of the published ones are only upper bounds, and one is disputed. On the old cases, which are no test of the changes, it grew the metal in 19 of the 24 that did (RPBE in 4, and rev-vdW-DF2 in 2 if every adsorbate crowds every other), and wrongly in 3 of the 11 that didn't. It was off by 78 K (16%; +58 K) in 18 lowest reported temperatures of growth, against 47 K for guessing, and by 267 K (50%; +255 K) in 8 of decomposition, or 126 K (24%; +37 K) with graphite, against 86 K. Temperatures outside 50 to 650 °C count as those ends, and without graphite 9 of the 15 precursors didn't decompose below 650 °C. Most of the processes that grew the metal burn the ligands of Ru, Rh or Ir, and none confirms the model's growth from a chloride, or of a silicide or an aluminide. The model also missed our pass mark on published processes for Co, Cu, Ni, Pt, W and four nitrides, with no silicide or aluminide among them. They were listed beforehand, but the model was then changed after runs on closely related cycles, and a few weren't calculated. In rev-vdW-DF2 it grew the metal in 13 of 15 that did (7 if every adsorbate crowds every other, and 4 in RPBE), though two of those were only a Cu precursor's own decomposition. The count stayed at 13 until more of nitrogen's steps were added, which made it 14, but that came after these results had been seen, so the gain is no test. It grew the metal in just 2 of 12 more that had been set aside as poorer tests. It grew a conducting nitride in 2 of 10 that did, and only from 450 °C. Of 28 that gave an oxide, another nitride or nothing, it wrongly grew the conductor in 11 (4 with that crowding), and nothing in 14. With O₂ or O₃ as the only co-reactant, all 12 processes of Co, Cu, Ni and W really gave oxides, but it gave the metal in 7. It was off by a mean 122 K (23% of the absolute temperature; +89 K with its sign) in 11 lowest reported temperatures of growth, most of all on the nitrides, against 79 K for guessing their median. In 11 temperatures of decomposition, many only bounds and none on Cu or Ni, it was off by 264 K (51%; +264 K), or 135 K (26%; +84 K) with graphite, against 66 K. Those figures count as 650 °C the 2 that didn't grow below that, and the 7 that didn't decompose (1 with graphite)."], "members": [{"member": "Mo(110)", "note": "Up to 400 °C the film is etched as MoOCl3 in only some functionals (350 to 375 °C in RPBE), so that may be their error. Up to 400 °C the film is etched as MoCl3 in only some functionals (400 °C in RPBE), so that may be their error. At 400 °C that gas's vapour pressure is about 1e-3 Pa in rev-vdW-DF2, 1e-4 Pa in r²SCAN+rVV10, 1e-4 Pa in optB88-vdW and 1e8 Pa in RPBE. Near or below the simulated amounts of O*, DFT's layers rebuild the face or react, so their saturation is unsure, and a real face may go on reacting.", "rev-vdW-DF2": 0.0, "r²SCAN+rVV10": 0.0, "optB88-vdW": 0.0, "RPBE": 0.0}, {"member": "Mo(111)", "note": "MoO2 leaves as fast as its vapour pressure in the model allows at 600 to 650 °C in RPBE. That rate is an upper bound, and the pressure can be several powers of ten off, so any etching, onset or end of growth there is unsure. Up to 400 °C the film is etched as MoO2Cl2 in only some functionals (325 to 350 °C in RPBE), so that may be their error. Near or below the simulated amounts of O*, DFT's layers rebuild the face or react, so their saturation is unsure, and a real face may go on reacting.", "rev-vdW-DF2": 0.0, "r²SCAN+rVV10": 0.0, "optB88-vdW": 0.0, "RPBE": 0.0}, {"member": "Mo(321)", "note": "In the model all sites are alike, and each fragment and top has the best place that was found, so on this face every site can act as the step's edge, and the terraces have no paths of their own. Near or below the simulated amounts of O*, DFT's layers rebuild the face or react, so their saturation is unsure, and a real face may go on reacting.", "rev-vdW-DF2": 0.0, "r²SCAN+rVV10": 0.0, "optB88-vdW": 0.0, "RPBE": 0.0}], "agreement": {"margin": 25.0, "all methods but RPBE": {"on_each_member's_sign": {"agree": 0, "disagree": 0, "too_close_to_tell": 3}, "on_each_pair's_order": {"agree": 0, "disagree": 0, "too_close_to_tell": 3}}, "all methods": {"on_each_member's_sign": {"agree": 0, "disagree": 0, "too_close_to_tell": 3}, "on_each_pair's_order": {"agree": 0, "disagree": 0, "too_close_to_tell": 3}}, "r²SCAN+rVV10 against rev-vdW-DF2": {"on_each_member's_sign": {"agree": 0, "disagree": 0, "too_close_to_tell": 3}, "on_each_pair's_order": {"agree": 0, "disagree": 0, "too_close_to_tell": 3}, "mean_difference": 0.0, "mean_absolute_difference_as_percent_of_the_mean_size": null, "mean_absolute_difference_in_changes_between_members_as_percent_of_their_mean_size": null}, "optB88-vdW against rev-vdW-DF2": {"on_each_member's_sign": {"agree": 0, "disagree": 0, "too_close_to_tell": 3}, "on_each_pair's_order": {"agree": 0, "disagree": 0, "too_close_to_tell": 3}, "mean_difference": 0.0, "mean_absolute_difference_as_percent_of_the_mean_size": null, "mean_absolute_difference_in_changes_between_members_as_percent_of_their_mean_size": null}, "RPBE against rev-vdW-DF2": {"on_each_member's_sign": {"agree": 0, "disagree": 0, "too_close_to_tell": 3}, "on_each_pair's_order": {"agree": 0, "disagree": 0, "too_close_to_tell": 3}, "mean_difference": 0.0, "mean_absolute_difference_as_percent_of_the_mean_size": null, "mean_absolute_difference_in_changes_between_members_as_percent_of_their_mean_size": null}}}]}